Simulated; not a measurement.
{"reaction": "MoH2Cp2 + Si(OH)(OSiH3)3 → MoHCp2(OH) + SiH(OSiH3)3", "site": "Si(OH)(OSiH3)3 stands for a lone silanol. The surface is silica.", "what": "Exchange. It breaks Mo–H and Si–O, and makes Mo–O and Si–H.", "abbreviations": {"Cp": "cyclopentadienyl, C5H5"}, "about": "In area-selective deposition, unwanted growth often starts at a few sites or flaws of the surface that should stay bare. This is one first reaction at such a site, of a precursor, a fragment of one, an inhibitor, a co-reactant or a by-product. The second reactant is a small molecule that stands for one site of a surface, and its other groups only cap the bonds that would go on into the solid. It's free in the gas, so it lacks the solid's stiffness, crowding and neighbouring sites, and a cap that bends round and binds can set a value or a trend. Each molecule is taken as a monomer, though some dimerise, as many of Al's do. The entropies and rates are those of two free molecules, so they don't give a chance of sticking to a surface. The reaction was listed by rule, so the same pair may react faster in another way, and its molecules may never have been made. A complex may be held by a cap, and needn't be the lowest. Formulas show which atoms were joined at the start, and no multiple bonds.", "method": {"program": "PySCF 2.15.1, in Gaussian basis sets with density fitting. Elements beyond Kr have scalar-relativistic core potentials, and lighter ones no relativity.", "search": "The learned potential OrbMol-v2 searched each molecule's shapes, conformers and spins. It sought the path from random guesses with the bonds half made, and by drawing the free molecules together, and followed each saddle down on both sides. Isomers of one complex are taken to interconvert freely.", "structures": "The lowest few forms of each molecule and the lowest path's saddles were relaxed in ωB97X-D3(BJ), in def2-TZVP with def2-SVP on C and H. So were that path's intermediates, and the reactants' complex and the deepest one where the potential binds them by over 34 kJ/mol, in one whole spin. That functional also gave the harmonic vibrations (by finite differences), the dipoles, the Mayer bond orders and the Hirshfeld charges, whose free atoms are spherical, spin-restricted Hartree–Fock ones.", "energies": "Single points on those structures in def2-TZVPD, with no counterpoise correction. ωB97M-V is the main method, and each molecule has the spin that is lowest in it. Open shells are unrestricted, and so is a singlet saddle, pair's complex or molecule with a partly filled d shell, where ωB97X-D3(BJ) finds that lower. Those states were tested for stability only in that functional, from which the others start. The d⁰ molecules of Cr, Ru and Os were tested too, unless a doubt says otherwise, but are taken as open shells only where all four functionals prefer that by 8 kJ/mol or more, since exact exchange favours it. Other singlet molecules are restricted and untested. r²SCAN has no exact exchange, and usually puts barriers too low. Spin–orbit coupling is left out, but for the levels of free O, OH and halogen atoms, which are from separate first-order PBE0 runs in our DFT code.", "thermal_terms": "Ideal gases at 1 bar, of rigid rotors with unscaled harmonic vibrations, each in one conformer. The entropy of modes under about 100 cm⁻¹ is damped by Grimme's formula. All the methods share these terms.", "rates": "Transition-state theory from the free reactants over each saddle, with Eckart's tunnelling. That is in series with their meeting, as hard spheres 5 Å across, and with the products' parting, by detailed balance with such a meeting (or for a single product, with its falling apart at kT/h). They're forward rates, in the limit of high pressure, with any complex in a steady state. An error of 10 kJ/mol changes one eightfold at 300 °C. The shared entropies' error can be tenfold too, and isn't in the spread."}, "known_errors": ["Against measurements on small molecules, ωB97M-V missed three of our five marks. Its reaction enthalpies are off by 7 kJ/mol on average (8%) in 27 cases with no transition metal, which passed, and by 20 (24%) in 14 with one, which missed. Its 16 rates of abstraction are off threefold on average, which passed. Its 12 other rates are off twentyfold, and their changes between like cases by 106%, which missed. The worst are its only two of transition metals: Ti(NMe2)4 with NH3 is ten million times too slow, for no known reason, and Fe(CO)4 with H2, which changes spin, 20,000 times too fast. Its 20 activation energies are off by 7 kJ/mol (42%), which missed. In that order CCSD(T), which lacks that Ti case, is off by 6%, 16%, elevenfold, eightfold and 21%. Four more cases have no calculated rate. Nearly all the rates are of silanes and germanes, and none is of Mo, W, Ru, Rh or Ir, nor of an exchange between centres, a silylation, an addition to an oxo or a transfer of O.", "In 47 random cases with a rate, most of them small, a separate search from other random starts gave one over ten times higher in 1 (2%), by 300,000 times, and over ten times lower in 2.", "DFT refines only the potential's lowest saddle for a stage, unless that fails. ", "No site's model was checked against a measurement on a surface. So a small difference between two sites may be chance."], "molecules": {"MoH2Cp2": {"spin": "singlet", "reacting_bonds": ["Mo–H 1.67 Å, order 0.84"], "charges_e": ["Mo +0.35"], "dipole_D": 1.38, "symmetry_number": 2}, "Si(OH)(OSiH3)3": {"spin": "singlet", "reacting_bonds": ["Si–O 1.63 Å, order 1.34"], "charges_e": ["Si +0.61"], "dipole_D": 0.85, "symmetry_number": 1}, "MoHCp2(OH)": {"spin": "singlet", "reacting_bonds": ["Mo–O 2.04 Å, order 0.85"], "charges_e": ["Mo +0.49"], "dipole_D": 2.47, "symmetry_number": 1}, "SiH(OSiH3)3": {"spin": "singlet", "reacting_bonds": ["Si–H 1.47 Å, order 0.97"], "charges_e": ["Si +0.56"], "dipole_D": 0.9, "symmetry_number": 3}}, "reaction_enthalpy_at_298_K_kJ_mol": {"ωB97M-V": 148.9, "PW6B95-D3(BJ)": 140.3, "PBE0-D3(BJ)": 146.9, "r²SCAN-D4": 139.8, "range": "9.1 kJ/mol, 6% of their mean size", "signs": "agree"}, "of_which_zero_point_kJ_mol": 3.3, "reaction_entropy_at_298_K_J_mol_K": -17.3, "ωB97M-V_reaction_free_energy_at_1_bar_kJ_mol": {"100 °C": 155.1, "200 °C": 156.3, "300 °C": 157.5, "400 °C": 158.7}, "paths": [{"whole_spin": "singlet", "tries": 200, "path": "The lowest found. A lower one may exist.", "stages": [{"saddle_between": "the reactants' complex and the products' complex, by descents on the potential, whose saddle is like this one", "imaginary_mode_cm-1": "364i", "enthalpy_over_the_free_reactants_at_298_K_kJ_mol": {"ωB97M-V": 179.4, "PW6B95-D3(BJ)": 166.6, "PBE0-D3(BJ)": 175.0, "r²SCAN-D4": 173.3, "range": "12.8 kJ/mol, 7% of their mean size", "signs": "agree"}, "of_which_zero_point_kJ_mol": 8.4, "entropy_at_298_K_J_mol_K": -226.7, "parting": ["Mo–H 2.31 Å, order 0.23", "Si–O 1.71 Å, order 0.98"], "forming": ["Mo–O 2.58 Å, order 0.17", "Si–H 1.57 Å, order 0.70"], "other_bonds_between_the_two": ["Mo–Si 3.43 Å, order 0.12"], "charge_on_the_first_reactants_atoms_e": 0.48, "structure_Å": "Mo 0.00 0.00 0.00; C -0.20 -1.93 1.22; H -0.61 -1.98 2.23; C 1.17 -1.67 0.87; H 1.99 -1.54 1.57; C 1.25 -1.74 -0.56; H 2.17 -1.67 -1.14; C -0.05 -2.02 -1.09; H -0.33 -2.12 -2.13; C -0.93 -2.14 0.02; H -2.01 -2.25 -0.06; C 1.70 1.01 -1.00; H 2.53 0.49 -1.47; C 1.65 1.44 0.37; H 2.42 1.30 1.13; C 0.44 2.19 0.53; H 0.10 2.67 1.45; C -0.23 2.21 -0.72; H -1.22 2.63 -0.89; C 0.52 1.48 -1.67; H 0.26 1.34 -2.72; H -1.92 -0.02 -1.29; H -0.28 0.30 1.59; O -2.40 0.68 0.67; H -2.90 0.94 1.45; Si -3.34 0.31 -0.71; O -4.79 0.77 0.12; Si -5.92 1.86 -0.33; H -7.00 1.81 0.69; H -6.52 1.57 -1.66; H -5.38 3.25 -0.35; O -3.84 -1.27 -0.95; Si -5.30 -1.89 -0.51; H -5.31 -3.30 -1.00; H -6.45 -1.19 -1.14; H -5.47 -1.94 0.96; O -3.62 1.40 -1.96; Si -2.97 1.49 -3.45; H -2.45 0.18 -3.93; H -3.99 1.97 -4.41; H -1.83 2.46 -3.47"}], "lowest_complexes_found": [{"what": "the reactants' complex", "enthalpy_over_the_free_reactants_at_298_K_kJ_mol": {"ωB97M-V": -49.8, "PW6B95-D3(BJ)": -51.4, "PBE0-D3(BJ)": -50.9, "r²SCAN-D4": -46.8, "range": "4.6 kJ/mol, 9% of their mean size", "signs": "agree"}, "entropy_at_298_K_J_mol_K": -203.3, "parting": ["Mo–H 1.67 Å, order 0.80", "Si–O 1.62 Å, order 1.32"], "forming": ["Mo–O 3.61 Å, order 0.00", "Si–H 2.92 Å, order 0.03"], "charge_on_the_first_reactants_atoms_e": 0.15}]}], "rates": {"°C": [100, 200, 300, 400], "log10_rate_constant_cm3_per_molecule_and_s": {"ωB97M-V": [-43.3, -37.9, -34.2, -31.7], "PW6B95-D3(BJ)": [-41.5, -36.4, -33.1, -30.7], "PBE0-D3(BJ)": [-42.7, -37.4, -33.9, -31.4], "r²SCAN-D4": [-42.5, -37.2, -33.7, -31.2], "range": [1.8, 1.5, 1.1, 1.0]}, "ωB97M-V_log10_chance_per_collision": [-33.7, -28.2, -24.7, -22.2], "ωB97M-V_limited_at_300_°C_by": "a saddle", "ωB97M-V_tunnelling_factor_at_the_highest_saddle": [1.1, 1.1, 1.0, 1.0]}, "run_times": ["search over shapes, conformers and spins, with the learned potential OrbMol-v2, 4 runs (17 to 24 atoms): 70 to 254 s each on 4 vCPUs (AMD EPYC, Intel Xeon).", "ωB97X-D3(BJ) relaxations and vibrations, and single points in four functionals, in PySCF, 3 runs (17 to 24 atoms): 1,118 to 6,121 s each on 8 vCPUs (AMD EPYC).", "ωB97X-D3(BJ) relaxations and vibrations, and single points in four functionals, in PySCF (18 atoms): 841 s on 16 vCPUs (AMD EPYC).", "search for a reaction's path, with the learned potential OrbMol-v2, 2 runs (41 atoms): 2,798 to 3,396 s each on 16 vCPUs (AMD EPYC).", "ωB97X-D3(BJ) saddle search and vibrations, and single points in four functionals, in PySCF (41 atoms): 11,336 s on 32 vCPUs (Intel Xeon).", "ωB97X-D3(BJ) relaxation of a complex, its vibrations, and single points in four functionals, in PySCF (41 atoms): 14,105 s on 32 vCPUs (Intel Xeon)."]}